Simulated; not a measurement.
{"reaction": "Al(CH3CH(CH3)O)(CH3)2 + SiH2Cl2 → Al(CH3)2Cl + SiH2ClOCH(CH3)2", "what": "Exchange of ligands in the gas: CH3CH(CH3)O on Al changes places with Cl on the Si of SiH2Cl2.", "abbreviations": {"CH3CH(CH3)O": "isopropoxide"}, "about": "One reaction of two uncharged molecules in the gas. The first is a precursor for atomic layer or chemical vapour deposition, a fragment of one or the product of its earlier exchanges, and the other a co-reactant, etchant, by-product or radical that it may meet. Such reactions run where doses overlap, and are only analogues of those on a surface. The reaction was listed by rule, so the same pair may react faster in another way, and its molecules may never have been made. Each is taken as a monomer, though some, such as BH3 and many of Al's, dimerise. Formulas show which atoms are joined, and no multiple bonds.", "method": {"program": "PySCF 2.15.1, in Gaussian basis sets with density fitting. Elements beyond Kr have scalar-relativistic core potentials, and lighter ones no relativity.", "search": "The learned potential OrbMol-v2 searched each molecule's shapes, conformers and spins. It sought the path from random guesses with the bonds half made, and by drawing the free molecules together, and followed each saddle down on both sides. Isomers of one complex are taken to interconvert freely.", "structures": "The lowest few forms of each molecule and the lowest path's saddles were relaxed in ωB97X-D3(BJ), in def2-TZVP with def2-SVP on C and H. So were that path's intermediates, and the reactants' complex and the deepest one where the potential binds them by over 34 kJ/mol, in one whole spin. That functional also gave the harmonic vibrations (by finite differences), the dipoles, the Mayer bond orders and the Hirshfeld charges, whose free atoms are spherical, spin-restricted Hartree–Fock ones.", "energies": "Single points on those structures in def2-TZVPD, with no counterpoise correction. ωB97M-V is the main method, and each molecule has the spin that is lowest in it. Open shells are unrestricted, and so is a singlet saddle, pair's complex or molecule with a partly filled d shell, where ωB97X-D3(BJ) finds that lower. Those states were tested for stability only in that functional, from which the others start. The d⁰ molecules of Cr, Ru and Os were tested too, unless a doubt says otherwise, but are taken as open shells only where all four functionals prefer that by 8 kJ/mol or more, since exact exchange favours it. Other singlet molecules are restricted and untested. r²SCAN has no exact exchange, and usually puts barriers too low. Spin–orbit coupling is left out, but for the levels of free O, OH and halogen atoms, which are from separate first-order PBE0 runs in our DFT code.", "CCSD(T)": "On restricted Hartree–Fock orbitals with a frozen core, in def2-TZVPP, plus MP2's change on going to def2-QZVPP. It isn't extrapolated to a complete basis. Transition metals' outer s and p shells, and the d shells of Ga to Br and In to I, are correlated in these valence bases with no counterpoise correction, which overbinds their saddles and complexes (by up to 26 kJ/mol, or 39%, in a few tests in MP2).", "thermal_terms": "Ideal gases at 1 bar, of rigid rotors with unscaled harmonic vibrations, each in one conformer. The entropy of modes under about 100 cm⁻¹ is damped by Grimme's formula. All the methods share these terms.", "rates": "Transition-state theory from the free reactants over each saddle, with Eckart's tunnelling. That is in series with their meeting, as hard spheres 5 Å across, and with the products' parting, by detailed balance with such a meeting (or for a single product, with its falling apart at kT/h). They're forward rates, in the limit of high pressure, with any complex in a steady state. An error of 10 kJ/mol changes one eightfold at 300 °C. The shared entropies' error can be tenfold too, and isn't in the spread."}, "known_errors": ["Against measurements on small molecules, ωB97M-V missed three of our five marks. Its reaction enthalpies are off by 7 kJ/mol on average (8%) in 27 cases with no transition metal, which passed, and by 20 (24%) in 14 with one, which missed. Its 16 rates of abstraction are off threefold on average, which passed. Its 12 other rates are off twentyfold, and their changes between like cases by 106%, which missed. The worst are its only two of transition metals: Ti(NMe2)4 with NH3 is ten million times too slow, for no known reason, and Fe(CO)4 with H2, which changes spin, 20,000 times too fast. Its 20 activation energies are off by 7 kJ/mol (42%), which missed. In that order CCSD(T), which lacks that Ti case, is off by 6%, 16%, elevenfold, eightfold and 21%. Four more cases have no calculated rate. Nearly all the rates are of silanes and germanes, and none is of Mo, W, Ru, Rh or Ir, nor of an exchange between centres, a silylation, an addition to an oxo or a transfer of O.", "In 47 random cases with a rate, most of them small, a separate search from other random starts gave one over ten times higher in 1 (2%), by 300,000 times, and over ten times lower in 2.", "DFT refines only the potential's lowest saddle for a stage, unless that fails. "], "molecules": {"Al(CH3CH(CH3)O)(CH3)2": {"spin": "singlet", "reacting_bonds": ["Al–O 1.70 Å, order 1.14"], "charges_e": ["Al +0.61"], "dipole_D": 0.99, "symmetry_number": 1}, "SiH2Cl2": {"spin": "singlet", "reacting_bonds": ["Si–Cl 2.04 Å, order 1.18"], "charges_e": ["Si +0.35"], "dipole_D": 1.23, "symmetry_number": 2}, "Al(CH3)2Cl": {"spin": "singlet", "reacting_bonds": ["Al–Cl 2.11 Å, order 1.14"], "charges_e": ["Al +0.58"], "dipole_D": 2.18, "symmetry_number": 2}, "SiH2ClOCH(CH3)2": {"spin": "singlet", "reacting_bonds": ["Si–O 1.63 Å, order 1.21"], "charges_e": ["Si +0.40"], "dipole_D": 1.83, "symmetry_number": 1}}, "reaction_enthalpy_at_298_K_kJ_mol": {"ωB97M-V": -44.7, "PW6B95-D3(BJ)": -44.3, "PBE0-D3(BJ)": -44.0, "r²SCAN-D4": -44.0, "CCSD(T)": -45.2, "range": "1.2 kJ/mol, 3% of their mean size", "signs": "agree"}, "of_which_zero_point_kJ_mol": 1.6, "reaction_entropy_at_298_K_J_mol_K": -3.3, "ωB97M-V_reaction_free_energy_at_1_bar_kJ_mol": {"100 °C": -43.6, "200 °C": -43.4, "300 °C": -43.3, "400 °C": -43.1}, "paths": [{"whole_spin": "singlet", "tries": 184, "path": "The lowest that one search found. A lower one may exist.", "another_search": "Those tries were in two searches, and the other's path is 2.2 powers of ten slower at 300 °C in ωB97M-V.", "stages": [{"no_barrier": "On the potential the free reactants can fall together into the products' complex with no barrier. ωB97X-D3(BJ) single points at 19 places on that approach, from +3 to -148 kJ/mol over those molecules in their lowest spins, show none over 4 kJ/mol, though one between two of them wouldn't show, and that functional and basis tend to bind more than ωB97M-V does."}], "lowest_complexes_found": [{"what": "the products' complex", "enthalpy_over_the_free_reactants_at_298_K_kJ_mol": {"ωB97M-V": -124.2, "PW6B95-D3(BJ)": -125.2, "PBE0-D3(BJ)": -121.4, "r²SCAN-D4": -119.5, "range": "5.7 kJ/mol, 5% of their mean size", "signs": "agree"}, "entropy_at_298_K_J_mol_K": -204.4, "parting": ["Al–O 1.97 Å, order 0.44", "Si–Cl 2.88 Å, order 0.20"], "forming": ["Al–Cl 2.18 Å, order 0.90", "Si–O 1.70 Å, order 0.89"], "charge_on_the_first_reactants_atoms_e": 0.07}, {"what": "an intermediate with both the old and the new bonds, off the path that was found", "enthalpy_over_the_free_reactants_at_298_K_kJ_mol": {"ωB97M-V": -63.0, "PW6B95-D3(BJ)": -66.0, "PBE0-D3(BJ)": -65.6, "r²SCAN-D4": -61.9, "range": "4.1 kJ/mol, 6% of their mean size", "signs": "agree"}, "entropy_at_298_K_J_mol_K": -197.2, "parting": ["Al–O 1.82 Å, order 0.65", "Si–Cl 2.21 Å, order 0.79"], "forming": ["Al–Cl 2.34 Å, order 0.54", "Si–O 1.89 Å, order 0.58"], "charge_on_the_first_reactants_atoms_e": 0.07}, {"what": "the reactants' complex", "enthalpy_over_the_free_reactants_at_298_K_kJ_mol": {"ωB97M-V": -49.1, "PW6B95-D3(BJ)": -56.4, "PBE0-D3(BJ)": -55.4, "r²SCAN-D4": -52.1, "range": "7.3 kJ/mol, 14% of their mean size", "signs": "agree"}, "entropy_at_298_K_J_mol_K": -209.1, "parting": ["Al–O 1.89 Å, order 0.52", "Si–Cl 2.05 Å, order 1.17"], "forming": ["Al–Cl 3.70 Å, order 0.02", "Si–O 1.71 Å, order 0.85"], "other_bonds_between_the_two": ["Al–Si 2.74 Å, order 0.17", "Al–H 1.68 Å, order 0.50"], "charge_on_the_first_reactants_atoms_e": 0.12}]}], "rates": {"caution": "Some of these results are doubtful; see the notes after them.", "no_saddle": "The methods enter only by the reaction's free energy, so their agreement says nothing of the rate's error.", "°C": [100, 200, 300, 400], "log10_rate_constant_cm3_per_molecule_and_s": {"hard spheres": [-9.5, -9.5, -9.4, -9.4]}, "ωB97M-V_log10_chance_per_collision": [0.0, 0.0, 0.0, 0.0], "ωB97M-V_limited_at_300_°C_by": "the reactants' meeting, so this is only a ceiling, and the need to line up can make the real rate far lower", "notes_on_the_results": {"caution": ["The other search's path has a saddle, whose enthalpy in ωB97M-V is -61 kJ/mol over the free reactants, and gives a log10 rate constant of -11.6 at 300 °C. The path here may go through as narrow a pass, whose entropy its ceiling leaves out, so the real rate may be as low as that."]}}, "doubts": ["Some of these results are doubtful; see the notes after them."], "notes_on_the_results": {"doubts": ["The other search's path has a saddle, whose enthalpy in ωB97M-V is -61 kJ/mol over the free reactants, and gives a log10 rate constant of -11.6 at 300 °C. The path here may go through as narrow a pass, whose entropy its ceiling leaves out, so the real rate may be as low as that."]}, "run_times": ["search over shapes, conformers and spins, with the learned potential OrbMol-v2, 4 runs (5 to 20 atoms): 13 to 70 s each on 4 vCPUs (AMD EPYC, Intel Xeon).", "ωB97X-D3(BJ) relaxations and vibrations, and single points in four functionals, in PySCF, 2 runs (15 to 20 atoms): 489 to 726 s each on 8 vCPUs (AMD EPYC).", "ωB97X-D3(BJ) relaxations and vibrations, and single points in four functionals, in PySCF, 2 runs (5 to 10 atoms): 66 to 141 s each on 4 vCPUs (AMD EPYC).", "search for a reaction's path, with the learned potential OrbMol-v2, 2 runs (25 atoms): 1,097 to 1,171 s each on 16 vCPUs (AMD EPYC).", "ωB97X-D3(BJ) single points along a path, in PySCF, 2 runs (25 atoms): 310 to 506 s each on 16 vCPUs (AMD EPYC).", "ωB97X-D3(BJ) saddle search and vibrations, and single points in four functionals, in PySCF (25 atoms): 1,447 s on 16 vCPUs (AMD EPYC).", "ωB97X-D3(BJ) relaxation of a complex, its vibrations, and single points in four functionals, in PySCF, 5 runs (25 atoms): 1,577 to 2,401 s each on 16 vCPUs (AMD EPYC, Intel Xeon).", "CCSD(T) in a triple-zeta basis, and MP2 in that and a quadruple-zeta one, in PySCF, 2 runs (15 to 20 atoms): 1,061 to 2,099 s each on 16 vCPUs (AMD EPYC, Intel Xeon).", "CCSD(T) in a triple-zeta basis, and MP2 in that and a quadruple-zeta one, in PySCF (5 atoms): 63 s on 4 vCPUs (AMD EPYC).", "CCSD(T) in a triple-zeta basis, and MP2 in that and a quadruple-zeta one, in PySCF (10 atoms): 167 s on 8 vCPUs (AMD EPYC)."]}